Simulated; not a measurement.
{"formula": "SnSiF6", "space_group": "C2/c", "property": "phonon spectrum", "method": {"name": "harmonic phonons by finite displacements in r²SCAN", "program": "The DFT code for the forces and phonopy 4.13 for the interpolation, with our own scripts for the force constants and sums", "known_error": "In our tests of r²SCAN on insulators without moments, the highest optical frequency at Γ, without any longitudinal shift, was typically 1.3% from the measured one (91 crystals) and the entropy at 298 K 1.2% (62), with nine in ten within about 6 and 4%, but one soft polar mode was 30% too low."}, "notes": ["The force constants are from frozen waves at 6 distinct wavevectors, on a superlattice that is at least 9 Å across.", "The LO–TO splitting is from Born charges and ε∞ found by perturbation theory with r²SCAN.", "The optical frequencies at Γ are without the shift of the longitudinal modes.", "On a superlattice under 10 Å across the displacements may be off by 5% or more, since it has few of the long waves on which they rest.", "The sums over the modes are given whether or not the crystal survives to each temperature, and leave out anharmonicity and thermal expansion.", "An instability between the calculated wavevectors could be missed, as could a weak one to a uniform strain.", "The Debye temperature is that of a Debye spectrum with the same mean frequency, and can lie far from the usual one, which rests on the sound waves.", "The dispersion's lines are in the reciprocal axes of the conventional cell, and run from Γ up to the wave that doubles the primitive cell. A point with * is interpolated, which is least sure for the lowest branches, and can make a real mode imaginary. At ζ = 0 the longitudinal modes have their shift for that direction. On a superlattice under 10 Å across, a low mode with * can be off by half or more, as one was in our test of HfVGe.", "Wavevectors q are in the reciprocal axes of the conventional cell.", "The values leave out spin–orbit coupling.", "The remaining notes are on the crystal's structure and ground state.", "The gap of a halide in r²SCAN is typically 25 to 35% too narrow, by our tests."], "structure": {"cell": {"a": 9.285, "b": 4.861, "c": 9.304, "beta": 103.39}, "sites": [["Sn", "4e", 0, 0.2367, 0.25], ["Si", "4c", 0.25, 0.25, 0], ["F", "8f", 0.0942, 0.3955, 0.8871], ["F", "8f", 0.1519, 0.0294, 0.5157], ["F", "8f", 0.2027, 0.3888, 0.1506]], "relaxed_in": "r²SCAN", "starting_structure": "a guess, made by putting other elements into another crystal's structure, and relaxing or resizing it with learned potentials"}, "values": {"has_imaginary_modes": false, "highest_frequency_cm-1": 850, "optical_frequencies_at_gamma_cm-1": [47, 65, 71, 77, 84, 88, 98, 102, 106, 120, 134, 143, 177, 181, 182, 241, 243, 248, 263, 273, 294, 362, 362, 387, 395, 402, 417, 439, 442, 450, 456, 460, 467, 485, 488, 496, 503, 584, 625, 663, 665, 674, 772, 787, 792], "highest_longitudinal_frequency_at_gamma_cm-1": 850, "frequencies_at_zone_boundary_cm-1": {"q = (0, 0, 1/2)": [36, 36, 49, 49, 62, 62, 88, 88, 89, 89, 104, 104, 138, 138, 170, 170, 199, 199, 243, 243, 259, 259, 283, 283, 362, 362, 395, 395, 409, 409, 434, 434, 457, 457, 470, 470, 485, 485, 501, 501, 621, 621, 664, 664, 774, 774, 790, 790], "q = (1, 0, 0)": [47, 53, 60, 64, 65, 67, 84, 87, 96, 109, 114, 125, 130, 132, 134, 166, 167, 176, 243, 258, 258, 261, 281, 312, 353, 354, 390, 392, 400, 427, 445, 452, 459, 469, 470, 481, 487, 493, 495, 502, 593, 641, 663, 663, 694, 705, 806, 843], "q = (1/2, 1/2, 0)": [50, 50, 63, 69, 72, 76, 86, 91, 95, 112, 113, 118, 120, 130, 147, 151, 165, 177, 246, 250, 258, 261, 286, 289, 355, 362, 389, 393, 405, 414, 430, 445, 458, 464, 472, 476, 493, 493, 498, 513, 605, 614, 664, 666, 691, 708, 811, 838], "q = (1, 0, 1/2)": [53, 53, 65, 65, 71, 71, 79, 79, 110, 110, 120, 120, 137, 137, 147, 147, 163, 163, 252, 252, 260, 260, 292, 292, 355, 355, 392, 392, 419, 419, 446, 446, 457, 457, 474, 474, 490, 490, 498, 498, 629, 629, 662, 662, 696, 696, 822, 822], "q = (1/2, 1/2, 1/2)": [53, 53, 61, 64, 75, 82, 83, 91, 98, 104, 106, 113, 126, 126, 143, 148, 166, 184, 246, 251, 257, 262, 284, 297, 354, 362, 385, 393, 400, 414, 428, 455, 462, 467, 470, 474, 487, 494, 507, 513, 590, 617, 664, 667, 684, 715, 808, 844]}, "dispersion_cm-1": {"(ζ, 0, 0)": {"ζ = 0": [0, 0, 0, 47, 66, 71, 77, 88, 98, 102, 106, 117, 134, 143, 177, 181, 181, 182, 241, 243, 249, 263, 294, 297, 362, 362, 387, 395, 402, 417, 439, 442, 451, 456, 460, 467, 485, 496, 496, 503, 625, 642, 663, 665, 703, 772, 792, 837], "ζ = 1/2*": [38, 40, 59, 64, 67, 73, 77, 92, 101, 103, 110, 122, 127, 133, 150, 163, 172, 183, 249, 251, 255, 255, 286, 304, 358, 358, 394, 394, 408, 414, 442, 445, 457, 457, 464, 474, 486, 492, 495, 505, 615, 641, 663, 664, 704, 733, 801, 840], "ζ = 1": [47, 53, 60, 64, 65, 67, 84, 87, 96, 109, 114, 125, 130, 132, 134, 166, 167, 176, 243, 258, 258, 261, 281, 312, 353, 354, 390, 392, 400, 427, 445, 452, 459, 469, 470, 481, 487, 493, 495, 502, 593, 641, 663, 663, 694, 705, 806, 843]}, "(0, ζ, 0)": {"ζ = 0": [0, 0, 0, 47, 65, 71, 77, 84, 88, 99, 102, 120, 134, 142, 143, 177, 182, 210, 241, 243, 248, 263, 273, 300, 362, 362, 387, 395, 402, 417, 439, 442, 450, 460, 466, 470, 488, 496, 496, 503, 584, 663, 665, 674, 674, 773, 787, 850], "ζ = 1/2*": [40, 41, 64, 69, 72, 76, 78, 98, 102, 115, 117, 121, 122, 124, 143, 154, 159, 184, 247, 252, 256, 259, 281, 299, 355, 361, 386, 394, 397, 423, 423, 452, 456, 466, 470, 477, 484, 492, 500, 518, 583, 637, 660, 670, 685, 709, 813, 837], "ζ = 1": [47, 53, 60, 64, 65, 67, 84, 87, 96, 109, 114, 125, 130, 132, 134, 166, 167, 176, 243, 258, 258, 261, 281, 312, 353, 354, 390, 392, 400, 427, 445, 452, 459, 469, 470, 481, 487, 493, 495, 502, 593, 641, 663, 663, 694, 705, 806, 843]}, "(0, 0, ζ)": {"ζ = 0": [0, 0, 0, 47, 71, 77, 83, 88, 92, 98, 102, 106, 134, 143, 177, 181, 182, 204, 241, 243, 254, 263, 273, 294, 362, 362, 387, 395, 402, 417, 439, 442, 453, 456, 467, 471, 485, 489, 496, 503, 617, 625, 663, 665, 772, 774, 790, 792], "ζ = 1/4*": [22, 23, 34, 48, 64, 74, 84, 88, 90, 95, 104, 105, 135, 141, 170, 178, 191, 204, 242, 243, 255, 262, 276, 291, 362, 362, 390, 395, 404, 415, 437, 437, 455, 457, 468, 471, 485, 487, 499, 503, 618, 624, 663, 665, 773, 775, 789, 792], "ζ = 1/2": [36, 36, 49, 49, 62, 62, 88, 88, 89, 89, 104, 104, 138, 138, 170, 170, 199, 199, 243, 243, 259, 259, 283, 283, 362, 362, 395, 395, 409, 409, 434, 434, 457, 457, 470, 470, 485, 485, 501, 501, 621, 621, 664, 664, 774, 774, 790, 790]}}, "density_of_states": {"bin_width_cm-1": 50, "percent_of_modes": [3, 15, 13, 6, 3, 10, 0, 9, 7, 15, 3, 1, 3, 6, 2, 1, 4]}, "mean_frequency_cm-1": 336, "mean_frequency_by_element_cm-1": {"Sn": 96, "Si": 552, "F": 340}, "debye_temperature_of_the_mean_frequency_K": 645, "widest_gap_cm-1": 64, "branch_groups": [{"branches": 18, "range_cm-1": [0, 210], "kinetic_energy_percent": {"F": 61, "Sn": 33}}, {"branches": 4, "range_cm-1": [241, 263], "kinetic_energy_percent": {"F": 99}}, {"branches": 2, "range_cm-1": [273, 312], "kinetic_energy_percent": {"F": 98}}, {"branches": 2, "range_cm-1": [353, 363], "kinetic_energy_percent": {"F": 100}}, {"branches": 14, "range_cm-1": [385, 519], "kinetic_energy_percent": {"F": 91}}, {"branches": 6, "range_cm-1": [583, 776], "kinetic_energy_percent": {"F": 59, "Si": 41}}, {"branches": 2, "range_cm-1": [787, 850], "kinetic_energy_percent": {"Si": 61, "F": 39}}], "zero_point_energy_meV_per_atom": 62.6, "vibrational_free_energy_meV_per_atom": {"50 K": 62, "100 K": 59, "200 K": 47, "298 K": 26, "600 K": -73, "1000 K": -260}, "vibrational_entropy_J_per_K_mol_atoms": {"50 K": 2.9, "100 K": 7.8, "200 K": 16.4, "298 K": 23.5, "600 K": 38.5, "1000 K": 50.7}, "isochoric_heat_capacity_J_per_K_mol_atoms": {"50 K": 5.0, "100 K": 9.4, "200 K": 15.8, "298 K": 19.4, "600 K": 23.2, "1000 K": 24.3}, "isochoric_specific_heat_at_298_K_J_per_g_K": 0.594, "mean_on_site_force_constant_N_per_m": {"Sn": 99, "Si": 603, "F": 172}, "rms_displacement_along_one_axis_at_298_K_Å": {"Sn": 0.121, "Si": 0.098, "F": 0.134}, "rms_displacement_along_one_axis_at_0_K_Å": {"Sn": 0.044, "Si": 0.045, "F": 0.066}, "rms_displacement_by_axis_at_298_K_Å": {"Sn": {"a": 0.133, "b": 0.109, "c": 0.125}, "Si": {"a": 0.09, "b": 0.104, "c": 0.098}, "F": {"a": 0.128, "b": 0.138, "c": 0.137}}}, "ground_state": {"method": "r²SCAN", "program": "dft", "energy_above_hull_meV_per_atom": 0, "magnetic_order": "none"}, "notes_on_the_results": {"notes": ["The zone's boundary is listed only where a wave doubles the cell. The softest mode there has 56% of its kinetic energy on Sn and 38% on F. Sn moves furthest."]}, "run_times": {"this_property": ["r²SCAN single point, 29 runs (16 atoms, 64 k-points): 10 to 24 s each on 4 vCPUs (AMD EPYC), summing to 7.9 min.", "r²SCAN single point, 90 runs (32 atoms, 32 k-points): 8 to 15 s each on 16 vCPUs (AMD EPYC), summing to 18 min.", "r²SCAN DFPT permittivity and Born charges with their ground state (16 atoms, 50 k-points, further k-points of its own for the field's response): 11 s on 16 vCPUs (AMD EPYC).", "phonopy, phonon spectrum and thermal properties from given force constants (16 atoms): 22 s on 4 vCPUs (Intel Xeon).", "phonopy, phonon density of states from given force constants (16 atoms): 9 s on 4 vCPUs (Intel Xeon).", "phonopy, phonon dispersion from given force constants (16 atoms): 1 s on 4 vCPUs (Intel Xeon).", "Together these used 5.3 vCPU-hours."]}}